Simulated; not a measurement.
{"material": "Fm-3m Pt(111) on R3m Sb₂TeSe₂(0001)", "family": "metals on semiconductors and insulators", "design": {"substrate": "Sb2TeSe2", "film": "Pt", "fit": 1}, "method": "One abrupt interface between two stoichiometric slabs in vacuum, at 0 K, with the film strained to the substrate. Indices are on the axes of each space group's standard setting. Each crystal was relaxed beforehand in r²SCAN+rVV10 in VASP. The learned potential PET-MAD ranked its faces and endings, and with D3 chose the arrangement, and but for magnetic metals and some other magnets set the film's thinning and inner displacements and each slab's far face, which DFT holds as they are. r²SCAN+rVV10 in our DFT code (PAW, 480 eV, dipole correction) relaxed up to 6 Å on each side of the interface, and the same atoms of each slab alone, for up to three pairs of endings. The values are those of the pair with the highest work of separation less the cost of its two cuts, which is the potential's less what the bare slabs gain in DFT. Band edges are those of the unstrained bulk crystals in HSE06, plus any spin–orbit shift, lined up by the atoms' potentials in each slab's middle, and followed to the interface along any field there. The spin–orbit shifts of Sb₂TeSe₂ are HSE06's own, on that build. They're how far the whole zone's edges move, against the mean potential, when the coupling is turned on.", "check_against_measurements": {"summary": "The barriers were compared with published measurements on 249 pairs, whatever face was measured and with a pair's two barriers related by its measured gap, and were 0.45 eV off for electrons and 0.53 for holes (root mean square), with the largest misses on wide gaps. Their differences between two substrates under one metal beat predicting none, though for electrons only narrowly without the gaps of over 5 eV, but those between two metals on one substrate didn't: they were 0.44 eV off against 0.38, though 70% of those measured at 0.2 eV or more had the right sign. The works were compared with those of 62 pairs, mostly from liquid drops on ceramics or glass and then raised by 28% (the median by which the solid metals' calculated surface energies exceed their liquids' measured surface tensions), and were 0.76 J/m² too high on average, most of all on nitrides, SiC and diamond, and their differences were worse than predicting none (1.04 against 0.54 J/m²). The dipole is unchecked. Where two metals' barriers were calculated to differ by 0.65 eV or more, the measured difference was typically a third of that, so a ranking of metals is the calculation's, and may not hold in real contacts. The 25 electron barriers that were calculated at 0.6 eV or less, with 1.5 eV or more for holes, were 0.5 eV too low on average. About a fifth of the library was added after this comparison: most of its magnets, ordered alloys and semimetals, every crystal of over 24 atoms, and those with Pr, Nd or a noble gas. Eleven electron barriers with those metals, seven of them Cr's, were then 0.77 eV off, or 0.43 without Cr on BN, which was 2.2 eV too low. Three more were stopped unfinished.", "properties": {"electron barrier": {"bar": "missed, with an error in a change of substrate of 0.63 eV, against a bar of 0.40 and 1.31 for predicting no change", "least_change_taken_as_resolved": "0.65 eV"}, "hole barrier": {"bar": "missed, with an error in a change of substrate of 0.80 eV, against a bar of 0.40 and 1.71 for predicting no change", "least_change_taken_as_resolved": "0.8 eV"}}, "failed": {"a barrier's change between two metals on one substrate": "an error of 0.44 eV, against a bar of 0.40 and 0.38 for predicting no change", "work of separation": "an error in a change of 1.04 J/m², against a bar of 0.45 and 0.54 for predicting no change"}}, "known_limit": "Against measurements of liquid metals on crystals with a gap, this method's works of separation did worse than predicting no change. They are those of ideal, clean faces, and can be many times the measured ones, above all on diamond, SiC and nitrides. Our DFT code often warns that a k-mesh, which is shifted off Γ, lacks the crystal's symmetry. For 107 bulk crystals with that warning, the HSE06 gaps were within 0.1 eV of VASP's. Its effect on the slabs is untested.", "warnings": ["Nothing tests how far the two crystals would react in time, or whether this interface could be grown. Other faces, endings or oxygen contents can give very different values."], "caution": "Some of these results are doubtful; see the notes after them.", "substrate": {"formula": "Sb2TeSe2", "space_group": "R3m", "lattice_lengths_A": [4.113, 4.113, 29.757], "face": "(0001)", "cells_in_the_ending": 1, "outer_planes_before_relaxing": "Te, Sb at 1.8 Å", "on_the_relaxed_bare_face": "each element's outermost atom lies at a depth of 0.0 Å for Te, 1.8 Å for Sb and 3.6 Å for Se", "hse06_gap_eV": 0.33, "r2scan_rvv10_gap_without_spin_orbit_coupling_eV": 0.57, "spin_orbit_coupling_included": true, "bare_ionisation_energy_eV": null, "bare_electron_affinity_eV": null}, "film": {"formula": "Pt", "space_group": "Fm-3m", "lattice_lengths_A": [3.935, 3.935, 3.935], "face": "(111)", "cells_in_the_ending": 1, "outer_planes_before_relaxing": "Pt, Pt at 2.3 Å", "note": "The lattice lengths are the unstrained crystal's, and the bare levels the strained film's.", "bare_work_function_eV": 5.86}, "fit": "9 cells of Pt(111) on 4 of Sb₂TeSe₂(0001), with [01-1] along [1-210], in 58.6 Å² and 114 atoms; the film is strained by −1.5% and −1.5% in the plane and +2.2% along its normal", "values": {"electron_barrier_eV": -0.03, "hole_barrier_eV": 0.36, "work_of_separation_J_per_m2": 1.45, "shortest_distance_across_A": 2.58, "interface_dipole_eV": null}, "standard_errors": {"electron_barrier_eV": 0.06, "hole_barrier_eV": 0.06, "interface_dipole_eV": null}, "definitions": {"electron_barrier_eV": "The substrate's conduction edge less the Fermi level.", "hole_barrier_eV": "The Fermi level less the substrate's valence edge.", "work_of_separation_J_per_m2": "The energy to part the interface into two relaxed slabs, with the film still strained.", "shortest_distance_across_A": "The shortest distance between an atom of the substrate and one of the film.", "interface_dipole_eV": "How far joining raises the film's levels against the substrate's, from where a common vacuum level puts them.", "standard_errors": "Rough allowances for tied endings, a field in a slab, charge in r²SCAN's bands or a semimetal's gap on the k-mesh. They aren't statistical, and leave out the method's own error."}, "search": ["the learned potential PET-MAD, with D3's dispersion, relaxed 32 placings, and has a work of separation of 1.41 J/m² for this one", "Sb₂TeSe₂ ends, before relaxing and in one cell of its face, in Te, Sb at 1.8 Å"], "other_endings": [], "bonding": "shortest distance across 2.58 Å (Pt–Te, the film's atom first); contacts within 1.17 times their covalent radii and 0.7 Å of both atoms' shortest: Pt–Te 13.6 per nm² at 2.58–3.20 Å", "structure": {"cell_A": [[8.227, 0.0, 0.0], [-4.113, 7.125, 0.0], [0.0, 0.0, 56.0]], "symbols": "Se Sb Se Sb Te Se Sb Se Sb Te Se Sb Se Sb Te Se Sb Se Sb Te Se Sb Se Sb Te Se Sb Se Sb Te Se Sb Se Sb Te Se Sb Se Sb Te Se Sb Se Sb Te Se Sb Se Sb Te Se Sb Se Sb Te Se Sb Se Sb Te Pt Pt Pt Pt Pt Pt Pt Pt Pt Pt Pt Pt Pt Pt Pt Pt Pt Pt Pt Pt Pt Pt Pt Pt Pt Pt Pt Pt Pt Pt Pt Pt Pt Pt Pt Pt Pt Pt Pt Pt Pt Pt Pt Pt Pt Pt Pt Pt Pt Pt Pt Pt Pt Pt", "substrate_atoms": 60, "positions_from_the_learned_potential_A": [[0.01, 2.37, 7.56], [2.06, 3.56, 9.06], [2.06, 1.19, 10.89], [0.0, 2.37, 12.74], [0.0, 0.0, 14.51], [2.06, 1.19, 17.5], [-0.0, 2.37, 19.0], [0.0, 0.0, 20.81], [2.06, 1.19, 22.66], [0.0, 2.37, 24.43], [0.0, 0.0, 27.41], [2.06, 1.19, 28.92], [0.02, 2.36, 30.72], [0.03, 7.1, 32.54], [2.05, 1.18, 34.21], [-2.05, 5.94, 7.56], [0.0, 7.12, 9.06], [0.01, 4.75, 10.89], [-2.06, 5.94, 12.74], [-2.06, 3.56, 14.51], [0.0, 4.75, 17.5], [-2.06, 5.94, 19.0], [-2.06, 3.56, 20.81], [0.0, 4.75, 22.66], [-2.06, 5.94, 24.43], [-2.06, 3.56, 27.41], [-0.0, 4.75, 28.92], [-2.06, 5.97, 30.72], [2.05, 3.6, 32.55], [0.04, 4.78, 34.53], [4.12, 2.37, 7.56], [-2.05, 3.56, 9.06], [6.18, 1.19, 10.89], [4.11, 2.37, 12.74], [4.11, 0.0, 14.51], [6.17, 1.19, 17.5], [4.11, 2.37, 19.0], [4.11, 0.0, 20.81], [6.17, 1.19, 22.66], [4.11, 2.37, 24.43], [4.11, 0.0, 27.41], [6.17, 1.19, 28.92], [4.08, 2.36, 30.72], [4.07, 7.1, 32.54], [6.17, 1.12, 34.53], [2.06, 5.94, 7.56], [-4.11, 7.12, 9.06], [4.12, 4.75, 10.89], [2.06, 5.94, 12.74], [2.06, 3.56, 14.51], [4.11, 4.75, 17.5], [2.06, 5.94, 19.0], [2.06, 3.56, 20.81], [4.11, 4.75, 22.66], [2.06, 5.94, 24.43], [2.06, 3.56, 27.41], [4.11, 4.75, 28.92], [2.05, 5.94, 30.62], [6.16, 3.55, 32.92], [4.05, 4.78, 34.53], [3.45, 5.12, 48.44], [3.45, 6.7, 46.1], [3.45, 3.54, 43.8], [3.44, 5.13, 41.5], [3.44, 6.72, 39.18], [2.05, 5.94, 36.86], [0.71, 0.37, 48.44], [0.71, 1.95, 46.1], [-3.4, 5.91, 43.8], [0.71, 0.38, 41.47], [0.69, 1.97, 39.13], [-0.68, 1.2, 36.81], [2.08, 2.75, 48.44], [2.08, 4.33, 46.1], [2.08, 1.16, 43.8], [2.07, 2.75, 41.47], [2.06, 4.34, 39.18], [0.67, 3.56, 36.81], [-2.03, 5.12, 48.44], [-2.03, 6.7, 46.1], [-2.03, 3.54, 43.8], [-2.04, 5.14, 41.52], [-2.05, 6.72, 39.13], [-3.42, 5.94, 36.81], [3.45, 0.37, 48.44], [3.45, 1.95, 46.1], [-0.66, 5.91, 43.8], [3.44, 0.38, 41.47], [3.43, 1.97, 39.13], [2.05, 1.19, 36.79], [4.82, 2.75, 48.44], [4.82, 4.33, 46.1], [4.82, 1.16, 43.8], [4.8, 2.75, 41.52], [4.8, 4.35, 39.25], [3.43, 3.55, 36.81], [0.71, 5.12, 48.44], [0.71, 6.7, 46.1], [0.71, 3.54, 43.8], [0.7, 5.13, 41.5], [0.68, 6.72, 39.18], [-0.71, 5.95, 36.81], [6.19, 0.37, 48.44], [6.2, 1.95, 46.1], [2.08, 5.91, 43.8], [6.18, 0.38, 41.5], [6.17, 1.96, 39.24], [4.78, 1.2, 36.81], [-0.66, 2.75, 48.44], [-0.66, 4.33, 46.1], [-0.66, 1.16, 43.8], [-0.66, 2.74, 41.51], [-0.68, 4.35, 39.25], [6.16, 3.57, 37.0]], "relaxed_positions_A": [[0.01, 2.37, 7.56], [2.06, 3.56, 9.06], [2.06, 1.19, 10.89], [0.0, 2.37, 12.74], [0.0, 0.0, 14.51], [2.06, 1.19, 17.5], [0.0, 2.37, 19.0], [0.0, 0.0, 20.81], [2.06, 1.19, 22.66], [0.0, 2.37, 24.43], [0.0, 0.0, 27.41], [2.06, 1.19, 28.92], [-0.01, 2.38, 30.76], [-0.01, 7.13, 32.56], [2.0, 1.22, 34.26], [-2.05, 5.94, 7.56], [0.0, 7.12, 9.06], [0.01, 4.75, 10.89], [-2.06, 5.94, 12.74], [-2.06, 3.56, 14.51], [0.0, 4.75, 17.5], [-2.06, 5.94, 19.0], [-2.06, 3.56, 20.81], [0.0, 4.75, 22.66], [-2.06, 5.94, 24.43], [-2.06, 3.56, 27.41], [0.0, 4.75, 28.92], [-2.06, 5.97, 30.77], [2.03, 3.62, 32.56], [0.02, 4.8, 34.58], [4.12, 2.37, 7.56], [-2.05, 3.56, 9.06], [6.18, 1.19, 10.89], [4.11, 2.37, 12.74], [4.11, 0.0, 14.51], [6.17, 1.19, 17.5], [4.11, 2.37, 19.0], [4.11, 0.0, 20.81], [6.17, 1.19, 22.66], [4.11, 2.37, 24.43], [4.11, 0.0, 27.41], [6.17, 1.19, 28.92], [4.08, 2.36, 30.77], [4.05, 7.12, 32.56], [6.14, 1.14, 34.58], [2.06, 5.94, 7.56], [-4.11, 7.12, 9.06], [4.12, 4.75, 10.89], [2.06, 5.94, 12.74], [2.06, 3.56, 14.51], [4.11, 4.75, 17.5], [2.06, 5.94, 19.0], [2.06, 3.56, 20.81], [4.11, 4.75, 22.66], [2.06, 5.94, 24.43], [2.06, 3.56, 27.41], [4.11, 4.75, 28.92], [2.03, 5.95, 30.68], [6.12, 3.59, 32.97], [3.98, 4.82, 34.59], [3.35, 5.18, 48.48], [3.36, 6.76, 46.14], [3.36, 3.6, 43.84], [3.42, 5.15, 41.55], [3.43, 6.72, 39.24], [2.06, 5.94, 36.89], [0.61, 0.43, 48.48], [0.61, 2.01, 46.14], [-3.5, 5.97, 43.84], [0.68, 0.39, 41.52], [0.69, 1.97, 39.2], [-0.69, 1.2, 36.88], [1.98, 2.81, 48.48], [1.99, 4.39, 46.14], [1.98, 1.22, 43.84], [2.05, 2.76, 41.52], [2.06, 4.35, 39.24], [0.67, 3.56, 36.88], [-2.13, 5.18, 48.48], [-2.13, 6.76, 46.14], [-2.13, 3.6, 43.84], [-2.07, 5.15, 41.57], [-2.05, 6.72, 39.21], [-3.42, 5.94, 36.89], [3.35, 0.43, 48.48], [3.36, 2.01, 46.14], [-0.76, 5.97, 43.84], [3.42, 0.39, 41.54], [3.43, 1.97, 39.21], [2.05, 1.19, 36.83], [4.72, 2.81, 48.48], [4.73, 4.39, 46.14], [4.73, 1.22, 43.84], [4.78, 2.77, 41.57], [4.8, 4.35, 39.29], [3.43, 3.55, 36.89], [0.61, 5.18, 48.48], [0.61, 6.76, 46.14], [0.61, 3.6, 43.84], [0.68, 5.14, 41.56], [0.7, 6.72, 39.25], [-0.7, 5.94, 36.9], [6.1, 0.43, 48.48], [6.1, 2.01, 46.14], [1.98, 5.97, 43.84], [6.16, 0.39, 41.56], [6.18, 1.97, 39.3], [4.79, 1.2, 36.9], [-0.76, 2.81, 48.48], [-0.76, 4.39, 46.14], [-0.76, 1.22, 43.84], [-0.69, 2.76, 41.57], [-0.68, 4.35, 39.3], [6.16, 3.57, 37.01]], "largest_force_eV_per_A": 0.025}, "notes_on_the_results": {"warnings": ["The slab of Sb₂TeSe₂ carries a field, by which its levels are put 0.43 eV lower at the interface than in its middle. The values are less sure for that.", "In the slab of Sb₂TeSe₂, the elements' potentials have shifted from the bulk's by amounts that differ by 0.32 eV, and their mean places its edges.", "Alone, the slab of Sb₂TeSe₂ has states deep in its gap, as a face that isn't fully reconstructed does. Its bare levels, the dipole and the work may therefore be far from a real surface's, and so may the line-up where the crystals hardly bond.", "Spin–orbit coupling may close or invert Sb₂TeSe₂'s gap, so its edges may be out by a few tenths of an eV.", "A negative barrier's size isn't reliable, since the edges were corrected after the charge had settled, and the k-mesh misses the band's extremum. It means that there is little or no barrier, and that the other is about the gap.", "The comparison with measurements had no search of the whole zone, and took every spin–orbit shift from r²SCAN, so it doesn't test how the edges of Sb₂TeSe₂ are found here."], "why_null": "Values of bare_ionisation_energy_eV, bare_electron_affinity_eV and interface_dipole_eV that aren't known to be sound are left out."}, "run_times": ["structure search with the learned potential PET-MAD and D3 (114 atoms): 204 s on 16 vCPUs (AMD EPYC).", "r²SCAN+rVV10 potentials and edges of a bulk crystal in our DFT code (5 atoms): 6 s on 16 vCPUs (AMD EPYC).", "HSE06 band edges of a bulk crystal in our DFT code (5 atoms): 21 s on 16 vCPUs (Intel Xeon).", "r²SCAN+rVV10 relaxation of a slab in our DFT code, 3 runs (54 to 114 atoms): 70 to 781 s each on 16 vCPUs (Intel Xeon).", "r²SCAN+rVV10 single point of a slab in our DFT code (114 atoms): 417 s on 60 vCPUs (AMD EPYC).", "r²SCAN+rVV10 single point of a slab in our DFT code, 2 runs (54 to 60 atoms): 160 to 254 s each on 16 vCPUs (AMD EPYC, Intel Xeon).", "HSE06 band edges of Sb₂TeSe₂, at listed points and over the zone, in our DFT code (5 atoms): 22 s on 16 vCPUs (Intel Xeon).", "HSE06 band edges of Sb₂TeSe₂ over the zone, without and with spin–orbit coupling, each started from r²SCAN, in our DFT code (5 atoms): 251 s on 16 vCPUs (Intel Xeon)."]}